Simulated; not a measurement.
{"formula": "Fr4TcO5", "space_group": "I4", "property": "magnetic ground state among collinear orders", "method": {"name": "r²SCAN", "program": "dft", "known_error": "On insulators without a U in our tests, it told rightly whether a magnet has a net moment or is an antiferromagnet in 124 of 135, missed measured ordered moments by 0.4 μB on average, and gave an order to 9 of 22 that really have none."}, "notes": ["The moments are spins alone, and a site's is that within a sphere whose radius is about 0.4 of its atom's shortest bond. That holds only a third to three quarters of a 4d or 5d ion's spin.", "A label such as O2 counts that element's sites, in the structure's order.", "The values with spin–orbit coupling rest on a further run, with no atom moved and the spins started along c. All the others leave it out.", "Nearly all the compounds of Fr from which the hull is built are copies of like elements' compounds, so a missing competing phase is likelier than usual."], "caution": "Some of these results are doubtful; see the notes after them.", "values": {"magnetic_order": "ferromagnetic", "kind_of_order_is_decided_in_this_method": false, "net_moment_μB_per_formula_unit": 1.0, "magnetisation_T": 0.047, "site_moments_μB": {"Tc": 0.44, "O2": 0.05}, "with_spin_orbit": {"sizes_of_spin_moments_μB": {"Tc": 0.44}, "net_spin_moment_μB_per_formula_unit": 1.0}, "without_it_on_the_same_k_points": {"sizes_of_spin_moments_μB": {"Tc": 0.44}, "net_spin_moment_μB_per_formula_unit": 1.0}, "list_of_orders": [{"order": "parallel spins", "energy_meV_per_magnetic_atom": 0}, {"order": "spins opposed in all of the Tc–Tc pairs at 6.17 Å and half at 7.07 Å", "energy_meV_per_magnetic_atom": 0.5}, {"order": "spins opposed in none of the Tc–Tc pairs at 6.17 Å and all at 7.07 Å", "energy_meV_per_magnetic_atom": 0.6}, {"order": "spins opposed in none of the Tc–Tc pairs at 6.17 Å and half at 7.07 Å", "energy_meV_per_magnetic_atom": 0.9}]}, "structure": {"cell": {"a": 8.988, "c": 6.173}, "sites": [["Fr", "8c", 0.1105, 0.3013, 0], ["Tc", "2a", 0, 0, 0.4503], ["O", "2a", 0, 0, 0.1665], ["O", "8c", 0.0662, 0.1922, 0.5325]], "relaxed_in": "r²SCAN", "starting_structure": "a guess, made by putting other elements into another crystal's structure, with its cell estimated from like compounds, by learned potentials and a fit to DFT's volumes"}, "ground_state": {"method": "r²SCAN", "program": "dft", "energy_above_hull_meV_per_atom": 0}, "notes_on_the_results": {"notes": ["By their coarse meshes of k-points, the list's energies can be several meV off.", "The lowest orders that were compared lie within 1 meV per magnetic atom of each other, so in this method the crystal would order only below about 10 K, if at all, unless other pairs of spins couple more strongly.", "The magnetic order is undecided, since the lowest states are too close to rank with confidence. One of them has opposed spins and no net moment, and the values are for another.", "This is the lowest state found from five collinear starts. The list's distances and energies, per Tc, are from rougher runs with fewer k-points, on the structure relaxed from parallel spins. With the full k-points, and relaxed only where that promised a gain, the best other state lies 0.5 meV per Tc higher. The gap depends on the order: in r²SCAN and on the same k-points, another state, with opposed spins and no net moment, has a gap that is 0.08 eV wider. The list leaves out the state without moments, which lies at +321.", "Without a U, the gap in r²SCAN of a compound with moments on an open d shell can be several times too narrow."]}}